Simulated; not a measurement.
{"film": "amorphous In–Nb oxide (In:Nb = 5:1)", "defect": "an oxygen vacancy", "series": "Oxygen vacancies in amorphous In–Nb oxide (In:Nb = 5:1), from site to site", "method": "Plane-wave PAW DFT in our DFT code, at the one k-point (¼, ¼, ¼) and at the film's own fixed lattice. r²SCAN found the structures, with the middle of a smooth cutoff at 330 eV in the searches and then at 540 eV. HSE06, DD-PBE0 and HISS are single points at those structures, at 510 eV. DD-PBE0 has 1/ε∞ = 0.242 of exact exchange, by the film's calculated ε∞, and HISS is a double range-separated hybrid. An even number of electrons was relaxed without spin, and then tested for a lower magnetic state in r²SCAN, but in the hybrids' single points only at saddles with a narrow gap, and where Nb has about a fifth or more of r²SCAN's highest filled level. \"HSE06, relaxed\" is no single point, but has each structure converged again in HSE06. At each charge DFT relaxed starting structures about the site, and for a full shell that stayed there a learned potential proposed more. The lowest form at the site was taken, which needn't be the lowest in the cell. Where hops were searched, it then settled, step by step, into any lower minimum that it reaches with its electrons kept, either over less than 0.2 eV or, if that minimum is no hop away, by a way no higher than its lowest hop. Values are for the settled form unless they say otherwise. No search was made for single electrons on one or two Nb ions, which r²SCAN may not hold. A vacancy lies at that O site of the perfect film which is left over when all O are matched to those by the least movement, so it can move while trapped electrons stay on some of the same metals. An ionised one often settles at another site, and its main level then includes that move. Annealing, which wasn't done, would let an ionised one find lower sites and the glass close up further about it, and so raise its levels. Where no other start held two electrons, some moved metals or an O by 1 to 3 Å to make room for them, and how fast such a form arises is unknown. A hop moves an O or H by over 1.5 Å to another site, or changes what an H is bonded to. It keeps any trapped electrons at every minimum and saddle on its way, and in r²SCAN has a barrier back of at least 0.15 eV. Its barrier is r²SCAN's highest saddle over the start, with no zero-point energy or correction for images. Where it has several, those within 0.1 eV of that one were tested too, and some lower ones, as where its prefactor is large. Its rate adds the waiting time over any of them that lengthens the wait by a quarter or more in some method. An untested one may still be the slowest. A rate is along that one way, and counts no time in any minimum but the start. A hop's end may fall further. A single hop may be undone, so these aren't the activation energies of diffusion. Climbing-image nudged elastic bands (NEBs) ran towards the likeliest neighbouring minima. A saddle was sought at each hump, and any that converged was relaxed down both sides, until saddles, or NEBs with no hump, joined the two ends, or a few rounds had run. The lowest hops found are given, with each sort of end in turn. Rates are from harmonic transition-state theory with quantum modes and no thermal expansion, times Skodje and Truhlar's tunnelling factor for a parabolic barrier. A prefactor is one saddle's rate divided by exp(−barrier/kT), so it includes the zero-point energy, which the barrier leaves out. Every method's rate has r²SCAN's prefactor, in which any other mode within 15 cm⁻¹ of zero counts as 15. The modes are the whole cell's, at the lower cutoff. Structures and charges are r²SCAN's. A metal counts as bonded to O and to H within 2.65 and 2.45 Å for In and 2.65 and 2.35 Å for Nb. A bond to O is broken or made if it passes that by 0.15 Å on both sides. Coordinates are in Å from the O, the vacant site, the H or the middle of two H.", "film's_making": "The film is modelled by 6 cubic and periodic cells of 160 atoms, with no surface and no hydrogen of their own. They're fully oxidised (In at +3, Nb at +5), so no cation dopes them, and they have no carriers. A learned potential cooled each from a melt, at 30 K/ps from 1,900 to 700 K, at no pressure. Its cations began mixed at random, and cells so small can't show whether they would separate. r²SCAN relaxed the cells to zero pressure, though a cube keeps a shear stress, mostly of 1 to 2 GPa, and aged them: it put a vacancy (neutral, and +2) or a proton at each O, or a hydride beside each metal atom, relaxed, undid that and relaxed again, and kept forms that were over 0.04 eV lower with no O–O or metal–metal bond. A wider search can still find lower ones. A sputtered or ALD film isn't made so, and its structure may differ.", "known_errors": "A random sample of defects was repeated, across some tens of amorphous oxides of In or Sn with various other cations. At the same structures, 55 r²SCAN barriers differed in VASP by 0.04 eV (root mean square; 5% of their mean). Against the RPA at the same structures, 227 barriers differed by 14% of their mean in r²SCAN, 8% in HSE06, 7% in DD-PBE0 and 18% in HISS (root mean squares). On average r²SCAN's were 7% lower, and HISS's 7% higher. The following tests are of the same methods in amorphous In–Ga–Zn oxides, and not in this film. At 34 sites r²SCAN's search was repeated with twice the effort and another seed. Of their 50 lowest barriers, 37 stayed within 0.05 eV. The rest moved by a median of 24%, and three several-fold, mostly as the defect began in another form. At the full cutoff and with opposite finite differences, 12 hops' r²SCAN prefactors moved by 0.08 of a decade (root mean square; 20%), but the harmonic approximation itself wasn't tested. Converged again in cells eight times as large, in r²SCAN at the lower cutoff, 61 barriers moved by 0.10 eV (root mean square; 12% of their mean), and most where the defect rearranges the film widely. Nine more had saddles whose filled level lay over r²SCAN's conduction edge or within 0.3 eV of it, and at least four of those ionised. Even with their electrons kept at the defect, the nine fell by 25% on average (17% in HSE06 at those structures), and two by over 75%. ", "lab_check": "Nothing that this method gives for defects in this film has been checked against measurements. Against six measured amorphous oxides with Sn or Mg, HSE06's gaps were on average 31% too narrow, and HISS's and DD-PBE0's 12 and 15% off (root mean squares). What follows is of the same method in oxides of In, Ga and Zn alone. We found no measured barrier or rate that is known to be this defect's, so these values are unchecked. Models of films' anneals and transistors' drift that were built on like calculations have missed their tests against measurements.", "cell": {"atoms": "In50 Nb10 O100", "side_Å": 12.75, "film's_density_g/cm³": 6.45}, "site": "cell 1, site 81 (In3), an O that was chosen at random, apart from its cell's others", "charges": [{"charge": "+2", "start": {"vacant_O_site_in_the_perfect_film": {"its_metals_(and_how_many_O_each_has)": "In at 2.03 Å (6 O), In at 2.07 Å (6 O), In at 2.18 Å (6 O)", "Bader_charge_e": -1.28, "electron's_potential_energy_over_the_mean_at_O_eV": 0.63}}, "search": "11 relaxations at neighbouring places, 14 NEBs and 14 saddles", "hops": [{"hop": "the vacancy moves", "saddles_on_the_way": 2, "film's_change": {"furthest_move": "O by 2.92 Å", "move_over_0.5_Å": "8 O and 4 In", "bonds_broken": "11 In–O and 1 Nb–O", "bonds_made": "13 In–O"}, "saddle": {"its_unstable_mode_moves_most": "O", "moving_O's_metals": "In at 2.01 Å (5 O), In at 2.04 Å (5 O), In at 2.26 Å (6 O)", "atoms_within_3.5_Å_of_the_moving_O_xyz": "O 0.00 0.00 0.00; In 1.15 0.38 -1.60; In -1.93 -0.61 0.23; In 1.48 -0.11 1.71; O 2.44 -0.85 -0.04; O -0.41 -1.21 2.39; O 0.27 1.45 2.40; O -2.76 0.58 -1.33; O -2.51 0.68 1.79; O -0.18 1.40 -2.90; In 1.76 -2.69 -0.66; O 1.85 -1.24 -2.67", "imaginary_wavenumber_cm⁻¹": 62}, "end": {"metals_about_the_emptied_site": "In4"}, "end_over_the_start_eV": {"r²SCAN": -0.01, "HSE06": -0.31, "DD-PBE0": -0.29, "HISS": -0.63, "HSE06, relaxed": -0.29}, "barrier_eV": {"r²SCAN": 0.43, "HSE06": 0.19, "DD-PBE0": 0.2, "HISS": -0.06, "HSE06, relaxed": 0.21}, "barrier's_range_across_methods": {"eV": 0.49, "percent_of_their_mean": 249}, "zero-point_change_eV": 0.01, "other_saddles_that_slow_it": [{"over_r²SCAN's_highest_eV": {"r²SCAN": -0.03, "HSE06": 0.13, "DD-PBE0": 0.12, "HISS": 0.25}, "imaginary_wavenumber_cm⁻¹": 68, "zero-point_change_eV": -0.01, "prefactor_THz": {"100 °C": 3.6, "250 °C": 3.7, "400 °C": 3.8}}], "rates": {"100 °C": {"prefactor_THz": 7.7, "log10_of_the_rate_per_second": {"r²SCAN": 6.8, "HSE06": 8.2, "DD-PBE0": 8.1, "HISS": 9.9, "HSE06, relaxed": 7.9}, "range_in_decades": 3.1}, "250 °C": {"prefactor_THz": 9.5, "log10_of_the_rate_per_second": {"r²SCAN": 8.5, "HSE06": 9.5, "DD-PBE0": 9.4, "HISS": 10.7, "HSE06, relaxed": 9.2}, "range_in_decades": 2.2}, "400 °C": {"prefactor_THz": 10.0, "log10_of_the_rate_per_second": {"r²SCAN": 9.4, "HSE06": 10.2, "DD-PBE0": 10.1, "HISS": 11.1, "HSE06, relaxed": 10.0}, "range_in_decades": 1.7}}, "notes": ["Its rates count the other saddle given too, while the barrier and the prefactor beside them are those of r²SCAN's highest alone. A height over it is from single points at both saddles, as the search left them, with spin tested only at a narrow gap. Relaxed HSE06 takes HSE06's."]}, {"hop": "the vacancy moves", "saddles_on_the_way": 1, "film's_change": {"furthest_move": "O by 2.06 Å", "move_over_0.5_Å": "5 O and 2 In", "bonds_broken": "7 In–O and 1 Nb–O", "bonds_made": "5 In–O"}, "saddle": {"its_unstable_mode_moves_most": "O", "moving_O's_metals": "In at 2.05 Å (5 O), In at 2.16 Å (6 O), In at 2.51 Å (5 O)", "atoms_within_3.5_Å_of_the_moving_O_xyz": "O 0.00 0.00 0.00; In -1.82 0.39 -0.87; In 1.49 1.49 0.48; In 1.67 -1.47 -1.17; O 2.37 0.50 -1.26; O 0.30 -2.81 -0.27; O -2.39 1.85 0.58; O 0.08 2.76 1.55; O 0.75 2.90 -1.12; O 2.22 0.61 2.27; Nb -1.48 1.75 2.30; In 0.17 -2.69 1.91; In 1.18 1.60 -2.76; O 0.48 -1.88 -2.89", "imaginary_wavenumber_cm⁻¹": 46}, "end": {"metals_about_the_emptied_site": "In3Nb"}, "end_over_the_start_eV": {"r²SCAN": 0.38, "HSE06": 0.1, "DD-PBE0": 0.12, "HISS": -0.16, "HSE06, relaxed": 0.12}, "barrier_eV": {"r²SCAN": 0.73, "HSE06": 0.73, "DD-PBE0": 0.73, "HISS": 0.73, "HSE06, relaxed": 0.76}, "barrier's_range_across_methods": {"eV": 0.03, "percent_of_their_mean": 4}, "zero-point_change_eV": -0.01, "rates": {"100 °C": {"prefactor_THz": 4.0, "log10_of_the_rate_per_second": {"r²SCAN": 2.8, "HSE06": 2.7, "DD-PBE0": 2.7, "HISS": 2.7, "HSE06, relaxed": 2.4}, "range_in_decades": 0.4}, "250 °C": {"prefactor_THz": 4.2, "log10_of_the_rate_per_second": {"r²SCAN": 5.6, "HSE06": 5.6, "DD-PBE0": 5.6, "HISS": 5.6, "HSE06, relaxed": 5.3}, "range_in_decades": 0.3}, "400 °C": {"prefactor_THz": 4.4, "log10_of_the_rate_per_second": {"r²SCAN": 7.2, "HSE06": 7.2, "DD-PBE0": 7.2, "HISS": 7.2, "HSE06, relaxed": 7.0}, "range_in_decades": 0.2}}}, {"hop": "the vacancy moves", "saddles_on_the_way": 3, "film's_change": {"furthest_move": "O by 1.69 Å", "move_over_0.5_Å": "3 O and 3 In", "bonds_broken": "9 In–O and 3 Nb–O", "bonds_made": "9 In–O"}, "saddle": {"its_unstable_mode_moves_most": "O", "moving_O's_metals": "In at 2.05 Å (5 O), In at 2.07 Å (5 O), In at 2.41 Å (7 O)", "atoms_within_3.5_Å_of_the_moving_O_xyz": "O 0.00 0.00 0.00; In -1.65 -0.63 1.04; In 1.15 -1.67 -0.41; In -0.64 2.33 -0.08; O 1.22 2.14 -1.01; O -2.41 1.14 -0.12; O -0.58 -2.64 0.50; O 0.79 1.08 2.76; In -2.34 0.31 -2.07; O 2.50 -1.46 1.24; Nb 1.83 -0.42 2.74; O -1.73 -1.70 -2.31; O -1.33 2.41 2.01; O -1.22 2.10 -2.45", "imaginary_wavenumber_cm⁻¹": 70}, "end": {"metals_about_the_emptied_site": "In2Nb"}, "end_over_the_start_eV": {"r²SCAN": 0.79, "HSE06": 0.58, "DD-PBE0": 0.6, "HISS": 0.47, "HSE06, relaxed": 0.58}, "barrier_eV": {"r²SCAN": 0.99, "HSE06": 0.82, "DD-PBE0": 0.84, "HISS": 0.73, "HSE06, relaxed": 0.79}, "barrier's_range_across_methods": {"eV": 0.26, "percent_of_their_mean": 31}, "zero-point_change_eV": 0.03, "rates": {"100 °C": {"prefactor_THz": 2.3, "log10_of_the_rate_per_second": {"r²SCAN": -1.0, "HSE06": 1.2, "DD-PBE0": 1.0, "HISS": 2.5, "HSE06, relaxed": 1.7}, "range_in_decades": 3.5}, "250 °C": {"prefactor_THz": 3.0, "log10_of_the_rate_per_second": {"r²SCAN": 2.9, "HSE06": 4.5, "DD-PBE0": 4.4, "HISS": 5.5, "HSE06, relaxed": 4.9}, "range_in_decades": 2.5}, "400 °C": {"prefactor_THz": 3.4, "log10_of_the_rate_per_second": {"r²SCAN": 5.1, "HSE06": 6.4, "DD-PBE0": 6.3, "HISS": 7.1, "HSE06, relaxed": 6.6}, "range_in_decades": 2.0}}}]}, {"charge": "0", "start": {"vacant_O_site_in_the_perfect_film": {"its_metals_(and_how_many_O_each_has)": "In at 2.03 Å (6 O), In at 2.07 Å (6 O), In at 2.18 Å (6 O)", "Bader_charge_e": -1.28, "electron's_potential_energy_over_the_mean_at_O_eV": 0.63}, "trapped_electrons": {"of_the_highest_filled_level": "In with 5 O has 26% (and gains 0.73 e), In with 5 O has 14% (and gains 0.34 e)", "closest_of_those_metals": "In–In at 2.96 Å, against 3.55 in the perfect film"}}, "search": "12 relaxations at neighbouring places, 15 NEBs and 15 saddles", "ionising": "It can give electrons to the conduction band. In r²SCAN the lowest such way found has its top 0.30 eV over the start. That is only an upper bound, and has no rate, since the band lies well over its true edge at this k-point. That way is lower than any hop that was found at this charge, so in r²SCAN it would probably ionise first.", "hops": [{"hop": "the vacancy moves", "saddles_on_the_way": 2, "film's_change": {"furthest_move": "O by 2.52 Å", "move_over_0.5_Å": "1 O and 3 In", "bonds_broken": "7 In–O", "bonds_made": "7 In–O"}, "saddle": {"its_unstable_mode_moves_most": "O", "moving_O's_metals": "In at 2.07 Å (5 O), In at 2.16 Å (5 O), In at 2.26 Å (6 O)", "atoms_within_3.5_Å_of_the_moving_O_xyz": "O 0.00 0.00 0.00; In -0.29 1.32 1.57; In 0.36 -2.12 0.20; In -1.37 0.96 -1.53; O -1.12 2.55 -0.06; In -2.57 -1.09 0.80; O 2.15 -1.74 -0.98; O 0.14 0.70 -2.87; O 1.87 -1.83 1.82; O -2.05 0.27 2.46; In 1.85 -0.45 -2.59; O -3.19 0.76 -0.26; In 3.23 -0.76 0.54; In 2.59 2.28 -0.38", "imaginary_wavenumber_cm⁻¹": 186}, "end": {"trapped_electrons": {"of_the_highest_filled_level": "In with 4 O has 20% (and gains 0.60 e), In with 5 O has 16% (and gains 0.55 e)", "closest_of_those_metals": "In–In at 2.98 Å, against 3.55 in the perfect film"}, "metals_about_the_emptied_site": "In4"}, "end_over_the_start_eV": {"r²SCAN": 0.55, "HSE06": 0.6, "DD-PBE0": 0.6, "HISS": 0.6, "HSE06, relaxed": 0.6}, "barrier_eV": {"r²SCAN": 1.53, "HSE06": 1.76, "DD-PBE0": 1.79, "HISS": 2.14, "HSE06, relaxed": 1.76}, "barrier's_range_across_methods": {"eV": 0.61, "percent_of_their_mean": 34}, "zero-point_change_eV": -0.07, "rates": {"100 °C": {"prefactor_THz": 220.0, "log10_of_the_rate_per_second": {"HSE06": -9.4, "DD-PBE0": -9.9, "HISS": -14.6, "HSE06, relaxed": -9.5}, "range_in_decades": 5.2}, "250 °C": {"prefactor_THz": 170.0, "log10_of_the_rate_per_second": {"HSE06": -2.7, "DD-PBE0": -3.0, "HISS": -6.4, "HSE06, relaxed": -2.8}, "range_in_decades": 3.7}, "400 °C": {"prefactor_THz": 160.0, "log10_of_the_rate_per_second": {"HSE06": 1.0, "DD-PBE0": 0.8, "HISS": -1.9, "HSE06, relaxed": 1.0}, "range_in_decades": 2.9}}, "notes": ["At the saddle, in r²SCAN, the highest filled level lies over the conduction edge or within 0.3 eV of it, so in a larger cell the band may take its electrons."]}], "notes": ["The search went on past any minimum in which its electrons stayed on the same two metals, or in the same lone pair of a Sn, Sb or Ge, and counted that as its own site."]}], "note_on_the_runs": "A run of rough relaxations has up to four, with the time of all and the steps of the longest.", "run_times": ["rough r²SCAN relaxations of a search, in our DFT code, 6 runs (159 atoms): 313 to 703 s each on 4 vCPUs (AMD EPYC, Intel Xeon).", "rough r²SCAN bands, with their saddles and descents, in our DFT code, 29 runs (159 atoms): 180 to 4,303 s each on 4 vCPUs (AMD EPYC, Intel Xeon).", "r²SCAN saddle search and single point, in our DFT code, 5 runs (159 atoms): 226 to 1,009 s each on 8 vCPUs (AMD EPYC, Intel Xeon).", "single points in HSE06, DD-PBE0, HISS, with the search for lower states, in our DFT code, 7 runs (159 atoms): 692 to 1,360 s each on 16 vCPUs (AMD EPYC, Intel Xeon).", "HSE06 saddle search and single point, in our DFT code, 4 runs (159 atoms): 869 to 1,158 s each on 16 vCPUs (AMD EPYC, Intel Xeon).", "r²SCAN relaxation and single point, in our DFT code, 4 runs (159 atoms): 321 to 808 s each on 8 vCPUs (Intel Xeon).", "HSE06 relaxation and single point, in our DFT code, 4 runs (159 atoms): 425 to 471 s each on 16 vCPUs (AMD EPYC).", "the whole cell's rough r²SCAN force constants, by finite differences, in our DFT code, 7 runs (159 atoms): 168 to 197 s each on one H100.", "single points in HSE06, DD-PBE0, HISS, with the search for lower states, in our DFT code (159 atoms): 2,682 s on 32 vCPUs (AMD EPYC).", "single points in r²SCAN, HSE06, DD-PBE0, HISS, with the search for lower states, in our DFT code, 2 runs (159 atoms): 44 to 50 s each on one H100."]}